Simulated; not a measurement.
{"material": "P6₃/mmc Nb₂GaC(0001) on P6₃mc ZnO(10-10)", "family": "metals on semiconductors and insulators", "design": {"substrate": "ZnO", "film": "Nb2GaC", "fit": 1}, "method": "One abrupt interface between two stoichiometric slabs in vacuum, at 0 K, with the film strained to the substrate. Indices are on the axes of each space group's standard setting. Each crystal was relaxed beforehand in r²SCAN+rVV10 in VASP. The learned potential PET-MAD ranked its faces and endings, and with D3 chose the arrangement, and but for magnetic metals and some other magnets set the film's thinning and inner displacements and each slab's far face, which DFT holds as they are. r²SCAN+rVV10 in our DFT code (PAW, 480 eV, dipole correction) relaxed up to 6 Å on each side of the interface, and the same atoms of each slab alone, for up to three pairs of endings. The values are those of the pair with the highest work of separation less the cost of its two cuts, which is the potential's less what the bare slabs gain in DFT. Band edges are those of the unstrained bulk crystals in HSE06, plus any spin–orbit shift from r²SCAN in VASP, lined up by the atoms' potentials in each slab's middle, and followed to the interface along any field there.", "check_against_measurements": {"summary": "The barriers were compared with published measurements on 249 pairs, whatever face was measured and with a pair's two barriers related by its measured gap, and were 0.45 eV off for electrons and 0.53 for holes (root mean square), with the largest misses on wide gaps. Their differences between two substrates under one metal beat predicting none, though for electrons only narrowly without the gaps of over 5 eV, but those between two metals on one substrate didn't: they were 0.44 eV off against 0.38, though 70% of those measured at 0.2 eV or more had the right sign. The works were compared with those of 62 pairs, mostly from liquid drops on ceramics or glass and then raised by 28% (the median by which the solid metals' calculated surface energies exceed their liquids' measured surface tensions), and were 0.76 J/m² too high on average, most of all on nitrides, SiC and diamond, and their differences were worse than predicting none (1.04 against 0.54 J/m²). The dipole is unchecked. Where two metals' barriers were calculated to differ by 0.65 eV or more, the measured difference was typically a third of that, so a ranking of metals is the calculation's, and may not hold in real contacts. The 25 electron barriers that were calculated at 0.6 eV or less, with 1.5 eV or more for holes, were 0.5 eV too low on average. About a fifth of the library was added after this comparison: most of its magnets, ordered alloys and semimetals, every crystal of over 24 atoms, and those with Pr, Nd or a noble gas. Eleven electron barriers with those metals, seven of them Cr's, were then 0.77 eV off, or 0.43 without Cr on BN, which was 2.2 eV too low. Three more were stopped unfinished.", "properties": {"electron barrier": {"bar": "missed, with an error in a change of substrate of 0.63 eV, against a bar of 0.40 and 1.31 for predicting no change", "least_change_taken_as_resolved": "0.65 eV"}, "hole barrier": {"bar": "missed, with an error in a change of substrate of 0.80 eV, against a bar of 0.40 and 1.71 for predicting no change", "least_change_taken_as_resolved": "0.8 eV"}}, "failed": {"a barrier's change between two metals on one substrate": "an error of 0.44 eV, against a bar of 0.40 and 0.38 for predicting no change", "work of separation": "an error in a change of 1.04 J/m², against a bar of 0.45 and 0.54 for predicting no change"}}, "known_limit": "Against measurements of liquid metals on crystals with a gap, this method's works of separation did worse than predicting no change. They are those of ideal, clean faces, and can be many times the measured ones, above all on diamond, SiC and nitrides.", "warnings": ["Nothing tests how far the two crystals would react in time, or whether this interface could be grown. Other faces, endings or oxygen contents can give very different values."], "caution": "Some of these results are doubtful; see the notes after them.", "substrate": {"formula": "ZnO", "space_group": "P6_3mc", "lattice_lengths_A": [3.232, 3.232, 5.202], "face": "(10-10)", "cells_in_the_ending": 1, "outer_planes_before_relaxing": "ZnO, ZnO at 0.9 Å, ZnO at 2.8 Å", "on_the_relaxed_bare_face": "each element's outermost atom lies at a depth of 0.0 Å for O and 0.3 Å for Zn", "hse06_gap_eV": 2.52, "r2scan_rvv10_gap_without_spin_orbit_coupling_eV": 1.19, "spin_orbit_coupling_included": true, "bare_ionisation_energy_eV": 7.07, "bare_electron_affinity_eV": 4.55}, "film": {"formula": "Nb2GaC", "space_group": "P6_3/mmc", "lattice_lengths_A": [3.126, 3.126, 13.54], "face": "(0001)", "cells_in_the_ending": 1, "outer_planes_before_relaxing": "Nb, C at 1.2 Å, Nb at 2.5 Å", "on_the_relaxed_bare_face": "each element's outermost atom lies at a depth of 0.0 Å for Nb, 1.2 Å for C and 4.6 Å for Ga", "note": "The lattice lengths are the unstrained crystal's, and the bare levels the strained film's.", "bare_work_function_eV": 4.75}, "fit": "2 cells of Nb₂GaC(0001) on 1 of ZnO(10-10), with [11-20] along [1-210], in 16.8 Å² and 48 atoms; the film is strained by +3.4% and −3.9% in the plane and +0.4% along its normal", "values": {"electron_barrier_eV": -0.04, "hole_barrier_eV": 2.56, "work_of_separation_J_per_m2": 3.19, "shortest_distance_across_A": 2.04, "interface_dipole_eV": 0.25}, "standard_errors": {"electron_barrier_eV": 0.2, "hole_barrier_eV": 0.2, "interface_dipole_eV": 0.2}, "definitions": {"electron_barrier_eV": "The substrate's conduction edge less the Fermi level.", "hole_barrier_eV": "The Fermi level less the substrate's valence edge.", "work_of_separation_J_per_m2": "The energy to part the interface into two relaxed slabs, with the film still strained.", "shortest_distance_across_A": "The shortest distance between an atom of the substrate and one of the film.", "interface_dipole_eV": "How far joining raises the film's levels against the substrate's, from where a common vacuum level puts them.", "standard_errors": "Rough allowances for tied endings, a field in a slab, charge in r²SCAN's bands or a semimetal's gap on the k-mesh. They aren't statistical, and leave out the method's own error."}, "search": ["the learned potential PET-MAD, with D3's dispersion, relaxed 32 placings of 2 pairs of endings, and has a work of separation of 3.57 J/m² for this one", "ZnO ends, before relaxing and in one cell of its face, in ZnO, ZnO at 0.9 Å, ZnO at 2.8 Å", "Nb₂GaC ends, before relaxing and in one cell of its face, in Nb, C at 1.2 Å, Nb at 2.5 Å"], "other_endings": [], "bonding": "shortest distance across 2.04 Å (Nb–O, the film's atom first); contacts within 1.17 times their covalent radii and 0.7 Å of both atoms' shortest: Nb–O 5.9 per nm² at 2.04 Å, Nb–Zn 11.9 per nm² at 2.80 Å", "structure": {"cell_A": [[3.232, 0.0, 0.0], [0.0, 5.202, 0.0], [0.0, 0.0, 48.0]], "symbols": "Zn O Zn O Zn O Zn O Zn O Zn O Zn O Zn O Zn O Zn O Zn O Zn O Zn O Zn O Zn O Zn O Ga Nb C Nb Ga Nb C Nb Ga Nb C Nb Ga Nb C Nb", "substrate_atoms": 32, "positions_from_the_learned_potential_A": [[1.61, 5.03, 7.33], [1.61, 3.22, 7.0], [3.23, 2.61, 7.81], [3.23, 0.64, 7.93], [3.23, 5.19, 9.84], [3.23, 3.23, 9.76], [1.62, 2.62, 10.68], [1.61, 0.64, 10.71], [1.62, 0.0, 12.57], [1.62, 3.23, 12.57], [3.23, 2.6, 13.5], [3.23, 0.63, 13.5], [3.23, 0.0, 15.36], [3.23, 3.23, 15.36], [1.62, 2.6, 16.3], [1.62, 0.63, 16.3], [1.62, 0.0, 18.16], [1.62, 3.23, 18.16], [3.23, 2.6, 19.1], [3.23, 0.63, 19.1], [3.23, 0.0, 20.96], [3.23, 3.23, 20.96], [1.62, 2.6, 21.9], [1.62, 0.63, 21.9], [1.62, 5.2, 23.74], [1.62, 3.22, 23.77], [0.0, 2.59, 24.66], [0.0, 0.62, 24.7], [0.0, 5.2, 26.53], [0.0, 3.23, 26.54], [1.62, 2.73, 27.56], [1.62, 0.64, 27.47], [1.62, 2.38, 41.0], [3.23, 3.23, 38.89], [1.61, 4.08, 37.66], [1.61, 2.32, 36.43], [3.23, 3.15, 34.26], [1.62, 2.31, 32.08], [1.62, 4.11, 30.9], [0.0, 3.24, 29.74], [3.23, 4.98, 41.0], [1.62, 0.62, 38.89], [3.23, 1.47, 37.66], [3.23, 4.92, 36.43], [1.61, 0.55, 34.26], [0.0, 4.94, 32.09], [3.23, 1.45, 30.83], [1.62, 0.6, 29.5]], "relaxed_positions_A": [[1.61, 5.03, 7.33], [1.61, 3.22, 7.0], [3.23, 2.61, 7.81], [3.23, 0.64, 7.93], [3.23, 5.19, 9.84], [3.23, 3.23, 9.76], [1.62, 2.62, 10.68], [1.61, 0.64, 10.71], [1.62, 0.0, 12.57], [1.62, 3.23, 12.57], [3.23, 2.6, 13.5], [3.23, 0.63, 13.5], [3.23, 0.0, 15.36], [3.23, 3.23, 15.36], [1.62, 2.6, 16.3], [1.62, 0.63, 16.3], [1.62, 0.0, 18.16], [1.62, 3.23, 18.16], [3.23, 2.6, 19.1], [3.23, 0.63, 19.1], [3.23, 0.0, 20.96], [3.23, 3.23, 20.96], [1.62, 2.6, 21.9], [1.62, 0.63, 21.9], [1.62, 5.2, 23.76], [1.62, 3.23, 23.75], [0.0, 2.59, 24.67], [0.0, 0.62, 24.7], [0.0, 5.2, 26.56], [0.0, 3.24, 26.51], [1.62, 2.77, 27.58], [1.62, 0.67, 27.49], [1.62, 2.39, 41.03], [3.24, 3.23, 38.93], [1.62, 4.08, 37.7], [1.62, 2.33, 36.47], [3.23, 3.16, 34.3], [1.62, 2.31, 32.12], [1.62, 4.12, 30.95], [0.0, 3.27, 29.82], [3.24, 4.99, 41.03], [1.62, 0.63, 38.93], [3.23, 1.48, 37.7], [3.23, 4.93, 36.47], [1.62, 0.55, 34.3], [0.0, 4.96, 32.12], [3.23, 1.46, 30.84], [1.62, 0.6, 29.52]], "largest_force_eV_per_A": 0.021}, "notes_on_the_results": {"warnings": ["The Fermi level has reached r²SCAN's own conduction band, whose carriers hold it back, so the barriers are less sure. The edges are read just behind the relaxed atoms.", "A negative barrier's size isn't reliable, since the edges were corrected after the charge had settled, and the k-mesh misses the band's extremum. It means that there is little or no barrier, and that the other is about the gap."]}, "run_times": ["structure search with the learned potential PET-MAD and D3 (48 atoms): 123 s on 16 vCPUs (AMD EPYC).", "r²SCAN+rVV10 potentials and edges of a bulk crystal in our DFT code (4 atoms): 4 s on 16 vCPUs (AMD EPYC).", "HSE06 band edges of a bulk crystal in our DFT code (4 atoms): 13 s on 16 vCPUs (Intel Xeon).", "r²SCAN+rVV10 relaxation of a slab in our DFT code, 3 runs (16 to 48 atoms): 20 to 93 s each on 16 vCPUs (AMD EPYC, Intel Xeon).", "r²SCAN+rVV10 single point of a slab in our DFT code, 3 runs (16 to 48 atoms): 15 to 98 s each on 16 vCPUs (Intel Xeon)."]}